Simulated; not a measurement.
{"series": "S at the grain boundaries of Ru (hcp)", "what_changes": "the boundary", "about": "These values are gathered from the members' own records, and the series may have further members that aren't given here. A pair of members is compared in the methods that have both. The methods disagree on it if two put it in opposite orders, each by more than any stated margin, and it's otherwise too close to tell if one is within that margin. Signs are counted likewise. A percentage is null where the mean size is within the margin. Agreement between methods doesn't show that they're right.", "quantities": [{"quantity": "segregation energy, in eV: the guest's lowest form at the boundary less its lowest in the bulk, so negative where it's bound", "methods_and_checks": ["r²SCAN relaxations, from a learned potential's search, with the other methods as single points on those structures, scaled to their own lattices. They're at 0 K, with one guest in a small periodic cell. In our tests on 14 cases in metals, twice the area moved the lowest segregation energy by 0.04 eV on average (6% of the mean size, and at most 0.20 eV), and the change in the work of separation by 0.05 eV on average (5% of the mean size, and at most 0.39 eV). Harder searches on other potentials found a form over 0.05 eV lower, in the bulk or at the boundary, in none of 40 random cases, and on the faces in 1 of 40. This sort missed its lab check, of segregation energies in metals. Differences between guests' enthalpies in one metal were off by 0.43 eV, or 139% of their measured size. The median of three of our higher-energy boundaries stood for a polycrystal. Ours is the lowest site's energy at 0 K, while a measurement is made hot, and averages over many sites."], "members": [{"member": "Σ13 (31-40)[0001] symmetric tilt boundary", "r²SCAN": -2.41, "PBEsol": -2.47, "RPBE": -2.18}, {"member": "(10-11)[1-210] symmetric tilt boundary", "r²SCAN": -1.06, "PBEsol": -1.11, "RPBE": -0.96}, {"member": "(11-22)[1-100] symmetric tilt boundary", "r²SCAN": -0.89, "PBEsol": -0.87, "RPBE": -0.82}, {"member": "(10-13)[1-210] symmetric tilt boundary", "r²SCAN": -1.39, "PBEsol": -1.35, "RPBE": -1.25}, {"member": "(10-12)[1-210] symmetric tilt boundary", "r²SCAN": -1.46, "PBEsol": -1.52, "RPBE": -1.32}, {"member": "(11-21)[1-100] symmetric tilt boundary", "r²SCAN": -1.4, "PBEsol": -1.41, "RPBE": -1.26}, {"member": "(20-21)[1-210] symmetric tilt boundary", "r²SCAN": -1.59, "PBEsol": -1.59, "RPBE": -1.43}, {"member": "Σ7 (0001) twist boundary", "r²SCAN": -1.49, "PBEsol": -1.46, "RPBE": -1.36}, {"member": "Σ7 (21-30)[0001] symmetric tilt boundary", "r²SCAN": -2.45, "PBEsol": -2.41, "RPBE": -2.24}, {"member": "(11-23)[1-100] symmetric tilt boundary", "r²SCAN": -2.15, "PBEsol": -2.15, "RPBE": -1.96}, {"member": "(21-31) twin boundary", "r²SCAN": -2.42, "PBEsol": -2.56, "RPBE": -2.28}, {"member": "(11-24)[1-100] symmetric tilt boundary", "r²SCAN": -2.37, "PBEsol": -2.51, "RPBE": -2.22}], "agreement": {"margin": 0.05, "all methods": {"on_each_member's_sign": {"agree": 12, "disagree": 0}, "on_each_pair's_order": {"agree": 57, "disagree": 2, "too_close_to_tell": 7}}, "PBEsol against r²SCAN": {"on_each_member's_sign": {"agree": 12, "disagree": 0}, "on_each_pair's_order": {"agree": 57, "disagree": 1, "too_close_to_tell": 8}, "mean_difference": -0.0275, "mean_absolute_difference_as_percent_of_the_mean_size": 2.8, "mean_absolute_difference_in_changes_between_members_as_percent_of_their_mean_size": 11.0}, "RPBE against r²SCAN": {"on_each_member's_sign": {"agree": 12, "disagree": 0}, "on_each_pair's_order": {"agree": 58, "disagree": 0, "too_close_to_tell": 8}, "mean_difference": 0.15, "mean_absolute_difference_as_percent_of_the_mean_size": 8.5, "mean_absolute_difference_in_changes_between_members_as_percent_of_their_mean_size": 7.6}}}, {"quantity": "change in the ideal work of separation, in eV for each guest, when the boundary is parted into two free faces, with the guest in its lowest form on or just under either face", "methods_and_checks": ["r²SCAN relaxations, from a learned potential's search, with the other methods as single points on those structures, scaled to their own lattices. They're at 0 K, with one guest in a small periodic cell. In our tests on 14 cases in metals, twice the area moved the lowest segregation energy by 0.04 eV on average (6% of the mean size, and at most 0.20 eV), and the change in the work of separation by 0.05 eV on average (5% of the mean size, and at most 0.39 eV). Harder searches on other potentials found a form over 0.05 eV lower, in the bulk or at the boundary, in none of 40 random cases, and on the faces in 1 of 40. This sort passed its lab check, of the sign of a guest's effect on cohesion in metals. Most of those measurements are loose, and the size of the change is unchecked."], "members": [{"member": "Σ13 (31-40)[0001] symmetric tilt boundary", "note": "In r²SCAN and RPBE, on the faces, the cell without the guest is magnetic, which may be an artefact.", "r²SCAN": -2.87, "PBEsol": -2.66, "RPBE": -2.79}, {"member": "(10-11)[1-210] symmetric tilt boundary", "r²SCAN": -4.16, "PBEsol": -3.96, "RPBE": -3.95}, {"member": "(11-22)[1-100] symmetric tilt boundary", "note": "In r²SCAN, on the faces, the cell without the guest is magnetic, which may be an artefact.", "r²SCAN": -4.07, "PBEsol": -3.95, "RPBE": -3.81}, {"member": "(10-13)[1-210] symmetric tilt boundary", "note": "In r²SCAN, on the faces, the cell without the guest is magnetic, which may be an artefact.", "r²SCAN": -3.54, "PBEsol": -3.44, "RPBE": -3.37}, {"member": "(10-12)[1-210] symmetric tilt boundary", "r²SCAN": -3.34, "PBEsol": -3.16, "RPBE": -3.16}, {"member": "(11-21)[1-100] symmetric tilt boundary", "note": "In r²SCAN, on the faces, the cell without the guest is magnetic, which may be an artefact.", "r²SCAN": -3.58, "PBEsol": -3.42, "RPBE": -3.45}, {"member": "(20-21)[1-210] symmetric tilt boundary", "note": "In r²SCAN, on the faces, the cell without the guest is magnetic, which may be an artefact.", "r²SCAN": -3.53, "PBEsol": -3.38, "RPBE": -3.39}, {"member": "Σ7 (0001) twist boundary", "r²SCAN": -3.31, "PBEsol": -3.12, "RPBE": -3.19}, {"member": "Σ7 (21-30)[0001] symmetric tilt boundary", "note": "In r²SCAN, PBEsol and RPBE, on the faces, the cell without the guest is magnetic, which may be an artefact.", "r²SCAN": -2.67, "PBEsol": -2.67, "RPBE": -2.68}, {"member": "(11-23)[1-100] symmetric tilt boundary", "note": "In r²SCAN, on the faces, the cell without the guest is magnetic, which may be an artefact.", "r²SCAN": -2.92, "PBEsol": -2.8, "RPBE": -2.8}, {"member": "(21-31) twin boundary", "note": "In r²SCAN, on the faces, the cell without the guest is magnetic, which may be an artefact.", "r²SCAN": -2.68, "PBEsol": -2.36, "RPBE": -2.6}, {"member": "(11-24)[1-100] symmetric tilt boundary", "note": "In r²SCAN, on the faces, the cell without the guest is magnetic, which may be an artefact.", "r²SCAN": -2.48, "PBEsol": -2.2, "RPBE": -2.43}], "agreement": {"margin": 0.05, "all methods": {"on_each_member's_sign": {"agree": 12, "disagree": 0}, "on_each_pair's_order": {"agree": 58, "disagree": 0, "too_close_to_tell": 8}}, "PBEsol against r²SCAN": {"on_each_member's_sign": {"agree": 12, "disagree": 0}, "on_each_pair's_order": {"agree": 58, "disagree": 0, "too_close_to_tell": 8}, "mean_difference": 0.169, "mean_absolute_difference_as_percent_of_the_mean_size": 5.2, "mean_absolute_difference_in_changes_between_members_as_percent_of_their_mean_size": 14.8}, "RPBE against r²SCAN": {"on_each_member's_sign": {"agree": 12, "disagree": 0}, "on_each_pair's_order": {"agree": 60, "disagree": 0, "too_close_to_tell": 6}, "mean_difference": 0.127, "mean_absolute_difference_as_percent_of_the_mean_size": 4.0, "mean_absolute_difference_in_changes_between_members_as_percent_of_their_mean_size": 13.2}}}]}